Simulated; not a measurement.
{"material": "Fddd SrN₆(011) on P4/nmm PrSF(001)", "family": "junctions of semiconductors and insulators", "design": {"substrate": "PrSF", "film": "SrN6", "fit": 1}, "method": "One abrupt interface between two stoichiometric slabs in vacuum, at 0 K, with the film strained to the substrate. Indices are on the axes of each space group's standard setting. Each crystal was relaxed beforehand in r²SCAN+rVV10 in VASP. The learned potential PET-MAD ranked its faces and endings, and with D3 chose the arrangement, and but for magnetic metals and some other magnets set the film's thinning and inner displacements and each slab's far face, which DFT holds as they are. r²SCAN+rVV10 in our DFT code (PAW, 480 eV, dipole correction) relaxed up to 6 Å on each side of the interface, and the same atoms of each slab alone, for up to three pairs of endings. The values are those of the pair with the highest work of separation less the cost of its two cuts, which is the potential's less what the bare slabs gain in DFT. Band edges are those of the unstrained bulk crystals in HSE06, plus any spin–orbit shift from r²SCAN in VASP, lined up by the atoms' potentials in each slab's middle, and followed to the interface along any field there.", "check_against_measurements": {"summary": "The valence offsets were compared with published measurements on 103 pairs, whatever face was measured, and the conduction offsets on 40, many of them derived from measured gaps. They were 0.91 and 0.93 eV off (root mean square). Half of the valence offsets were within 0.38 eV, but 19 missed by over 1 eV, and the worst by 3.9 eV. Sorted afterwards, those with a face that is said to be made neutral by a partly filled plane, or with a warning of a field, did no better than predicting no change, and those with a gap of over 6 eV were about 1.2 eV off. The work and the dipole are unchecked. About a fifth of the library was added after this comparison: most of its magnets, ordered alloys and semimetals, every crystal of over 24 atoms, and those with Pr, Nd or a noble gas.", "properties": {"valence offset": {"bar": "missed, with a mean error in a change of 0.92 eV, against a bar of 0.35 and 1.76 for predicting no change", "least_change_taken_as_resolved": "0.95 eV"}, "conduction offset": {"bar": "missed, with a mean error in a change of 0.70 eV, against a bar of 0.35 and 1.42 for predicting no change", "least_change_taken_as_resolved": "0.95 eV"}}}, "known_limit": "Our DFT code often warns that a k-mesh, which is shifted off Γ, lacks the crystal's symmetry. For 107 bulk crystals with that warning, the HSE06 gaps were within 0.1 eV of VASP's. Its effect on the slabs is untested.", "warnings": ["The 4f electrons of Pr are held in the core, as for a trivalent atom, by pslibrary's PAW files with an added f projector that was set by agreement with VASP.", "In real PrSF, 4f levels can lie inside this gap, which may then be narrower, and neither code has them.", "Nothing tests how far the two crystals would react in time, or whether this interface could be grown. Other faces, endings or oxygen contents can give very different values."], "caution": "Some of these results are doubtful; see the notes after them.", "substrate": {"formula": "PrSF", "space_group": "P4/nmm", "lattice_lengths_A": [3.972, 3.972, 6.928], "face": "(001)", "cells_in_the_ending": 1, "outer_planes_before_relaxing": "S, Pr at 0.8 Å, F₂ at 2.4 Å", "on_the_relaxed_bare_face": "each element's outermost atom lies at a depth of 0.0 Å for S, 0.9 Å for Pr and 2.5 Å for F", "hse06_gap_eV": 2.08, "r2scan_rvv10_gap_without_spin_orbit_coupling_eV": 1.63, "spin_orbit_coupling_included": true, "bare_ionisation_energy_eV": 6.92, "bare_electron_affinity_eV": 4.85}, "film": {"formula": "SrN6", "space_group": "Fddd", "lattice_lengths_A": [6.105, 11.567, 11.611], "face": "(011)", "cells_in_the_ending": 1, "outer_planes_before_relaxing": "N₂, N₂ at 0.5 Å, N₂ at 1.1 Å, Sr₂ at 1.6 Å", "on_the_relaxed_bare_face": "each element's outermost atom lies at a depth of 0.0 Å for N and 1.6 Å for Sr", "note": "The lattice lengths are the unstrained crystal's, and the bare levels the strained film's.", "hse06_gap_eV": 4.91, "r2scan_rvv10_gap_without_spin_orbit_coupling_eV": 4.04, "spin_orbit_coupling_included": true, "bare_ionisation_energy_eV": 7.37, "bare_electron_affinity_eV": 2.46}, "fit": "2 cells of SrN₆(011) on 6 of PrSF(001), with [01-1] along [100], in 94.7 Å² and 248 atoms; the film is strained by −2.4% and −3.1% in the plane and +4.7% along its normal", "values": {"valence_offset_eV": -0.8, "conduction_offset_eV": 2.04, "work_of_separation_J_per_m2": 0.45, "shortest_distance_across_A": 2.62, "interface_dipole_eV": -0.34, "alignment": "straddling (type I), with the lower conduction edge in PrSF and the higher valence edge in PrSF"}, "standard_errors": {}, "definitions": {"valence_offset_eV": "The film's valence edge less the substrate's.", "conduction_offset_eV": "The film's conduction edge less the substrate's.", "work_of_separation_J_per_m2": "The energy to part the interface into two relaxed slabs, with the film still strained.", "shortest_distance_across_A": "The shortest distance between an atom of the substrate and one of the film.", "interface_dipole_eV": "How far joining raises the film's levels against the substrate's, from where a common vacuum level puts them."}, "search": ["the learned potential PET-MAD, with D3's dispersion, relaxed 32 placings, and has a work of separation of 0.41 J/m² for this one", "PrSF ends, before relaxing and in one cell of its face, in S, Pr at 0.8 Å, F₂ at 2.4 Å", "SrN₆ ends, before relaxing and in one cell of its face, in N₂, N₂ at 0.5 Å, N₂ at 1.1 Å, Sr₂ at 1.6 Å", "the potential has no spin, and was given La in place of Pr"], "other_endings": [], "bonding": "shortest distance across 2.62 Å (N–Pr, the film's atom first); contacts within 1.17 times their covalent radii and 0.7 Å of both atoms' shortest: N–Pr 4.2 per nm² at 2.62–2.66 Å, Sr–S 2.1 per nm² at 3.47–3.48 Å", "structure": {"cell_A": [[7.944, 0.0, 0.0], [0.0, 11.916, 0.0], [0.0, 0.0, 56.0]], "symbols": "S Pr F F Pr S S Pr F F Pr S S Pr F F Pr S S Pr F F Pr S S Pr F F Pr S S Pr F F Pr S S Pr F F Pr S S Pr F F Pr S S Pr F F Pr S S Pr F F Pr S S Pr F F Pr S S Pr F F Pr S S Pr F F Pr S S Pr F F Pr S S Pr F F Pr S S Pr F F Pr S S Pr F F Pr S S Pr F F Pr S N N N N N N Sr Sr N N N N N N N N N N N N Sr Sr N N N N N N N N N N N N Sr Sr N N N N N N N N N N N N Sr Sr N N N N N N N N N N N N Sr Sr N N N N N N N N N N N N Sr Sr N N N N N N N N N N N N Sr Sr N N N N N N N N N N N N Sr Sr N N N N N N N N N N N N Sr Sr N N N N N N N N N N N N Sr Sr N N N N N N", "substrate_atoms": 108, "positions_from_the_learned_potential_A": [[1.99, 11.92, 7.41], [0.01, 1.98, 8.34], [0.01, 11.91, 9.98], [1.99, 1.98, 9.98], [1.99, 11.91, 11.61], [0.0, 1.99, 12.48], [1.99, 0.0, 14.55], [0.0, 1.99, 15.4], [0.0, 0.0, 16.98], [1.99, 1.99, 16.98], [1.99, 0.0, 18.56], [0.0, 1.99, 19.41], [1.99, 0.0, 21.48], [0.0, 1.99, 22.42], [0.01, 0.04, 24.04], [1.99, 1.98, 24.08], [1.98, 11.86, 25.74], [0.03, 2.0, 26.75], [1.99, 3.97, 7.41], [0.01, 5.95, 8.34], [0.01, 3.97, 9.98], [1.99, 5.95, 9.98], [1.99, 3.97, 11.61], [0.0, 5.96, 12.48], [1.99, 3.97, 14.55], [0.0, 5.96, 15.4], [0.0, 3.97, 16.98], [1.99, 5.96, 16.98], [1.99, 3.97, 18.56], [0.0, 5.96, 19.41], [1.99, 3.97, 21.48], [0.0, 5.93, 22.33], [0.0, 3.94, 24.05], [1.97, 5.91, 23.92], [1.98, 3.99, 25.74], [7.94, 6.1, 26.43], [1.99, 7.94, 7.41], [0.01, 9.92, 8.34], [0.01, 7.94, 9.98], [1.99, 9.93, 9.98], [1.99, 7.94, 11.61], [0.0, 9.93, 12.48], [1.99, 7.94, 14.55], [0.0, 9.93, 15.4], [0.0, 7.94, 16.98], [1.99, 9.93, 16.98], [1.99, 7.94, 18.56], [0.0, 9.93, 19.41], [1.99, 7.94, 21.48], [0.0, 9.95, 22.34], [0.0, 7.93, 23.84], [2.0, 9.97, 23.92], [1.99, 7.93, 25.42], [7.93, 9.81, 26.32], [5.96, 11.92, 7.41], [3.98, 1.98, 8.34], [3.98, 11.91, 9.98], [5.96, 1.98, 9.98], [5.96, 11.91, 11.61], [3.97, 1.99, 12.48], [5.96, 0.0, 14.55], [3.97, 1.99, 15.4], [3.97, 0.0, 16.98], [5.96, 1.99, 16.98], [5.96, 0.0, 18.56], [3.97, 1.99, 19.41], [5.96, 0.0, 21.48], [3.97, 1.98, 22.42], [3.97, 0.03, 24.05], [5.97, 1.99, 24.08], [5.95, 11.89, 25.73], [4.0, 1.97, 26.74], [5.96, 3.97, 7.41], [3.98, 5.95, 8.34], [3.98, 3.97, 9.98], [5.96, 5.95, 9.98], [5.96, 3.97, 11.61], [3.97, 5.96, 12.48], [5.96, 3.97, 14.55], [3.97, 5.96, 15.4], [3.97, 3.97, 16.98], [5.96, 5.96, 16.98], [5.96, 3.97, 18.56], [3.97, 5.96, 19.41], [5.96, 3.97, 21.48], [3.97, 5.93, 22.34], [3.98, 3.92, 24.04], [5.97, 5.91, 23.92], [5.95, 4.03, 25.74], [3.97, 6.08, 26.32], [5.96, 7.94, 7.41], [3.98, 9.92, 8.34], [3.98, 7.94, 9.98], [5.96, 9.93, 9.98], [5.96, 7.94, 11.61], [3.97, 9.93, 12.48], [5.96, 7.94, 14.55], [3.97, 9.93, 15.4], [3.97, 7.94, 16.98], [5.96, 9.93, 16.98], [5.96, 7.94, 18.56], [3.97, 9.93, 19.41], [5.96, 7.94, 21.48], [3.97, 9.95, 22.33], [3.97, 7.95, 23.84], [5.95, 9.97, 23.92], [5.96, 7.95, 25.42], [3.97, 9.79, 26.43], [0.76, 4.81, 48.59], [4.68, 5.21, 48.59], [0.22, 5.76, 48.22], [4.18, 10.19, 48.24], [7.65, 6.75, 47.82], [3.68, 9.18, 47.86], [1.21, 8.74, 47.02], [5.18, 7.21, 47.01], [6.64, 9.37, 46.55], [2.67, 6.61, 46.51], [6.09, 10.21, 45.95], [2.19, 5.72, 45.93], [5.52, 5.1, 45.37], [1.69, 4.82, 45.37], [4.77, 7.83, 44.45], [0.73, 8.12, 44.47], [4.26, 8.65, 43.79], [0.16, 7.28, 43.9], [3.78, 9.45, 43.08], [7.56, 6.44, 43.28], [5.15, 5.71, 42.78], [1.21, 10.19, 42.85], [2.57, 6.46, 42.56], [6.73, 9.46, 42.36], [2.24, 7.2, 41.71], [6.15, 8.66, 41.72], [1.9, 7.97, 40.91], [5.55, 7.85, 41.12], [0.48, 4.97, 40.45], [4.79, 5.08, 40.22], [0.15, 5.73, 39.64], [4.18, 10.23, 39.61], [7.77, 6.47, 38.79], [3.61, 9.42, 38.99], [1.19, 8.69, 38.49], [5.2, 7.21, 38.56], [6.55, 9.44, 38.27], [2.77, 6.48, 38.07], [6.22, 10.17, 37.42], [2.19, 5.68, 37.43], [5.88, 4.99, 36.62], [1.6, 4.87, 36.83], [4.47, 7.94, 36.16], [0.84, 8.06, 35.93], [4.14, 8.71, 35.35], [0.22, 7.25, 35.33], [3.81, 9.45, 34.5], [7.59, 6.44, 34.7], [5.18, 5.71, 34.2], [1.24, 10.19, 34.27], [2.7, 6.4, 33.82], [6.73, 9.51, 33.76], [2.2, 7.23, 33.16], [6.23, 8.67, 33.12], [1.67, 8.07, 32.55], [5.7, 7.82, 32.51], [0.95, 4.94, 31.62], [4.68, 5.22, 31.63], [0.35, 5.75, 31.03], [4.3, 10.14, 31.03], [7.72, 6.57, 30.42], [3.74, 9.3, 30.43], [1.25, 8.73, 29.96], [5.23, 7.16, 29.95], [6.66, 9.32, 29.31], [2.69, 6.58, 29.3], [6.26, 4.08, 29.16], [2.34, 5.57, 28.83], [5.75, 4.79, 28.39], [2.0, 4.55, 28.37], [0.76, 10.76, 48.59], [4.68, 11.17, 48.59], [0.22, 11.72, 48.22], [4.18, 4.23, 48.24], [7.65, 0.79, 47.82], [3.68, 3.22, 47.86], [1.21, 2.78, 47.02], [5.18, 1.25, 47.01], [6.64, 3.42, 46.55], [2.67, 0.65, 46.51], [6.09, 4.26, 45.95], [2.19, 11.68, 45.93], [5.52, 11.06, 45.37], [1.69, 10.78, 45.37], [4.77, 1.87, 44.45], [0.73, 2.16, 44.47], [4.26, 2.69, 43.79], [0.16, 1.32, 43.9], [3.78, 3.49, 43.08], [7.56, 0.49, 43.28], [5.15, 11.67, 42.78], [1.21, 4.24, 42.85], [2.57, 0.5, 42.56], [6.73, 3.5, 42.36], [2.24, 1.24, 41.71], [6.15, 2.7, 41.72], [1.9, 2.01, 40.91], [5.55, 1.89, 41.12], [0.48, 10.92, 40.45], [4.79, 11.03, 40.22], [0.15, 11.69, 39.64], [4.18, 4.27, 39.61], [7.77, 0.51, 38.79], [3.61, 3.46, 38.99], [1.19, 2.73, 38.49], [5.2, 1.26, 38.56], [6.55, 3.48, 38.27], [2.77, 0.53, 38.07], [6.22, 4.22, 37.42], [2.19, 11.64, 37.43], [5.88, 10.94, 36.62], [1.6, 10.83, 36.83], [4.47, 1.99, 36.16], [0.84, 2.1, 35.93], [4.14, 2.75, 35.35], [0.22, 1.3, 35.33], [3.81, 3.49, 34.5], [7.59, 0.49, 34.7], [5.18, 11.67, 34.2], [1.24, 4.24, 34.27], [2.71, 0.39, 33.73], [6.74, 3.62, 33.66], [2.17, 1.27, 33.18], [6.21, 2.72, 33.13], [1.6, 2.15, 32.66], [5.65, 1.83, 32.64], [0.76, 10.69, 31.65], [4.88, 10.97, 31.6], [0.25, 11.62, 31.14], [4.19, 4.28, 31.14], [7.71, 0.62, 30.61], [3.73, 3.34, 30.63], [1.27, 2.71, 30.12], [5.25, 1.26, 30.1], [6.75, 3.38, 29.96], [2.78, 0.62, 29.93], [6.31, 10.33, 28.83], [2.29, 11.8, 29.15], [5.96, 11.34, 28.36], [1.78, 11.08, 28.39]], "relaxed_positions_A": [[1.99, 11.92, 7.41], [0.01, 1.98, 8.34], [0.01, 11.91, 9.98], [1.99, 1.98, 9.98], [1.99, 11.91, 11.61], [0.0, 1.99, 12.48], [1.99, 0.0, 14.55], [0.0, 1.99, 15.4], [0.0, 0.0, 16.98], [1.99, 1.99, 16.98], [1.99, 0.0, 18.56], [0.0, 1.99, 19.41], [1.99, 0.0, 21.48], [0.0, 1.99, 22.38], [0.0, 0.05, 23.99], [1.99, 1.98, 24.02], [1.98, 11.87, 25.61], [0.02, 2.02, 26.67], [1.99, 3.97, 7.41], [0.01, 5.95, 8.34], [0.01, 3.97, 9.98], [1.99, 5.95, 9.98], [1.99, 3.97, 11.61], [0.0, 5.96, 12.48], [1.99, 3.97, 14.55], [0.0, 5.96, 15.4], [0.0, 3.97, 16.98], [1.99, 5.96, 16.98], [1.99, 3.97, 18.56], [0.0, 5.96, 19.41], [1.99, 3.97, 21.48], [0.0, 5.93, 22.3], [0.0, 3.94, 23.99], [1.98, 5.89, 23.86], [1.98, 4.0, 25.61], [7.94, 6.11, 26.34], [1.99, 7.94, 7.41], [0.01, 9.92, 8.34], [0.01, 7.94, 9.98], [1.99, 9.93, 9.98], [1.99, 7.94, 11.61], [0.0, 9.93, 12.48], [1.99, 7.94, 14.55], [0.0, 9.93, 15.4], [0.0, 7.94, 16.98], [1.99, 9.93, 16.98], [1.99, 7.94, 18.56], [0.0, 9.93, 19.41], [1.99, 7.94, 21.48], [0.0, 9.96, 22.31], [0.0, 7.93, 23.76], [2.0, 9.99, 23.86], [1.99, 7.94, 25.28], [7.95, 9.78, 26.24], [5.96, 11.92, 7.41], [3.98, 1.98, 8.34], [3.98, 11.91, 9.98], [5.96, 1.98, 9.98], [5.96, 11.91, 11.61], [3.97, 1.99, 12.48], [5.96, 0.0, 14.55], [3.97, 1.99, 15.4], [3.97, 0.0, 16.98], [5.96, 1.99, 16.98], [5.96, 0.0, 18.56], [3.97, 1.99, 19.41], [5.96, 0.0, 21.48], [3.97, 1.98, 22.38], [3.97, 0.03, 23.99], [5.96, 1.99, 24.02], [5.95, 11.88, 25.6], [3.99, 1.96, 26.66], [5.96, 3.97, 7.41], [3.98, 5.95, 8.34], [3.98, 3.97, 9.98], [5.96, 5.95, 9.98], [5.96, 3.97, 11.61], [3.97, 5.96, 12.48], [5.96, 3.97, 14.55], [3.97, 5.96, 15.4], [3.97, 3.97, 16.98], [5.96, 5.96, 16.98], [5.96, 3.97, 18.56], [3.97, 5.96, 19.41], [5.96, 3.97, 21.48], [3.97, 5.93, 22.31], [3.97, 3.92, 23.99], [5.97, 5.9, 23.85], [5.95, 4.02, 25.6], [3.98, 6.11, 26.23], [5.96, 7.94, 7.41], [3.98, 9.92, 8.34], [3.98, 7.94, 9.98], [5.96, 9.93, 9.98], [5.96, 7.94, 11.61], [3.97, 9.93, 12.48], [5.96, 7.94, 14.55], [3.97, 9.93, 15.4], [3.97, 7.94, 16.98], [5.96, 9.93, 16.98], [5.96, 7.94, 18.56], [3.97, 9.93, 19.41], [5.96, 7.94, 21.48], [3.97, 9.96, 22.3], [3.97, 7.96, 23.76], [5.95, 9.99, 23.86], [5.96, 7.95, 25.27], [3.97, 9.78, 26.34], [0.76, 4.81, 48.29], [4.69, 5.22, 48.3], [0.23, 5.77, 47.92], [4.18, 10.19, 47.94], [7.65, 6.76, 47.52], [3.68, 9.19, 47.56], [1.22, 8.75, 46.73], [5.19, 7.22, 46.71], [6.64, 9.38, 46.25], [2.68, 6.62, 46.22], [6.1, 10.22, 45.66], [2.2, 5.73, 45.64], [5.53, 5.11, 45.08], [1.7, 4.83, 45.08], [4.77, 7.84, 44.15], [0.73, 8.12, 44.18], [4.26, 8.66, 43.5], [0.16, 7.28, 43.6], [3.79, 9.46, 42.78], [7.57, 6.45, 42.98], [5.15, 5.71, 42.48], [1.21, 10.2, 42.55], [2.57, 6.46, 42.27], [6.74, 9.47, 42.06], [2.24, 7.2, 41.42], [6.15, 8.66, 41.42], [1.9, 7.97, 40.61], [5.56, 7.85, 40.82], [0.49, 4.97, 40.15], [4.8, 5.08, 39.93], [0.16, 5.74, 39.34], [4.19, 10.24, 39.32], [7.78, 6.48, 38.49], [3.61, 9.43, 38.69], [1.2, 8.69, 38.19], [5.2, 7.22, 38.26], [6.56, 9.44, 37.98], [2.78, 6.49, 37.77], [6.23, 10.18, 37.13], [2.19, 5.69, 37.13], [5.89, 4.99, 36.32], [1.6, 4.87, 36.53], [4.48, 7.95, 35.86], [0.84, 8.06, 35.64], [4.14, 8.72, 35.05], [0.23, 7.26, 35.03], [3.82, 9.46, 34.2], [7.6, 6.45, 34.4], [5.18, 5.71, 33.9], [1.25, 10.2, 33.98], [2.72, 6.41, 33.52], [6.75, 9.51, 33.46], [2.2, 7.23, 32.87], [6.24, 8.68, 32.81], [1.64, 8.05, 32.25], [5.7, 7.83, 32.2], [0.89, 4.96, 31.38], [4.66, 5.25, 31.36], [0.28, 5.77, 30.8], [4.24, 10.13, 30.8], [7.64, 6.58, 30.18], [3.66, 9.3, 30.21], [1.17, 8.76, 29.66], [5.15, 7.14, 29.62], [6.57, 9.33, 29.13], [2.59, 6.59, 29.1], [6.26, 4.05, 28.99], [2.27, 5.56, 28.66], [5.75, 4.7, 28.16], [1.96, 4.54, 28.19], [0.76, 10.77, 48.29], [4.69, 11.17, 48.3], [0.23, 11.73, 47.92], [4.18, 4.24, 47.94], [7.65, 0.8, 47.52], [3.68, 3.23, 47.56], [1.22, 2.79, 46.73], [5.19, 1.26, 46.71], [6.64, 3.42, 46.25], [2.68, 0.66, 46.22], [6.1, 4.26, 45.66], [2.2, 11.69, 45.64], [5.53, 11.07, 45.08], [1.7, 10.79, 45.08], [4.77, 1.88, 44.15], [0.73, 2.16, 44.18], [4.26, 2.7, 43.5], [0.16, 1.32, 43.6], [3.79, 3.5, 42.78], [7.57, 0.49, 42.98], [5.15, 11.67, 42.48], [1.21, 4.24, 42.55], [2.57, 0.5, 42.27], [6.74, 3.51, 42.06], [2.24, 1.24, 41.42], [6.15, 2.71, 41.42], [1.9, 2.01, 40.61], [5.56, 1.89, 40.82], [0.49, 10.93, 40.15], [4.8, 11.04, 39.93], [0.16, 11.7, 39.34], [4.19, 4.28, 39.32], [7.78, 0.52, 38.49], [3.61, 3.47, 38.69], [1.2, 2.74, 38.19], [5.2, 1.26, 38.26], [6.56, 3.48, 37.98], [2.78, 0.53, 37.77], [6.23, 4.22, 37.13], [2.19, 11.64, 37.13], [5.89, 10.95, 36.32], [1.6, 10.83, 36.53], [4.48, 1.99, 35.86], [0.84, 2.1, 35.64], [4.14, 2.76, 35.05], [0.23, 1.3, 35.03], [3.82, 3.5, 34.2], [7.6, 0.49, 34.4], [5.18, 11.67, 33.9], [1.25, 4.24, 33.98], [2.73, 0.41, 33.47], [6.75, 3.62, 33.39], [2.17, 1.27, 32.92], [6.21, 2.72, 32.86], [1.58, 2.13, 32.4], [5.64, 1.83, 32.37], [0.75, 10.7, 31.4], [4.84, 10.96, 31.35], [0.21, 11.61, 30.91], [4.15, 4.3, 30.91], [7.64, 0.61, 30.39], [3.66, 3.35, 30.44], [1.23, 2.7, 29.86], [5.21, 1.29, 29.84], [6.74, 3.39, 29.84], [2.77, 0.61, 29.81], [6.25, 10.35, 28.66], [2.3, 11.85, 28.98], [5.93, 11.36, 28.17], [1.79, 11.18, 28.16]], "largest_force_eV_per_A": 0.219}, "notes_on_the_results": {"warnings": ["In the joined cell, through much of the slab of SrN₆, some distances between neighbours have changed by about 0.3 Å beyond any strain, so it may no longer have the structure that is named."]}, "run_times": ["structure search with the learned potential PET-MAD and D3 (248 atoms): 961 s on 16 vCPUs (AMD EPYC).", "r²SCAN+rVV10 potentials and edges of a bulk crystal in our DFT code, 2 runs (6 to 14 atoms): 6 to 7 s each on 16 vCPUs (AMD EPYC, Intel Xeon).", "HSE06 band edges of a bulk crystal in our DFT code (6 atoms): 21 s on 16 vCPUs (Intel Xeon).", "HSE06 band edges of a bulk crystal in our DFT code (14 atoms): 13 s on 16 vCPUs (AMD EPYC).", "r²SCAN+rVV10 relaxation of a slab in our DFT code, 3 runs (108 to 248 atoms): 108 to 2,059 s each on 16 vCPUs (Intel Xeon).", "r²SCAN+rVV10 single point of a slab in our DFT code, 3 runs (108 to 248 atoms): 74 to 479 s each on 16 vCPUs (Intel Xeon)."]}